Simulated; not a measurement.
{"title": "Electromigration barriers: the Ta vacancy in Ta2Si", "crystal": {"formula": "Ta2Si", "structure": "CuAl2 type", "space group": "I4/mcm (140)", "r²SCAN conventional cell's edges in Å, and its angles": [6.166, 6.166, 5.051, 90.0, 90.0, 90.0]}, "method": "Plane-wave PAW DFT in our DFT code, in a periodic cell of 96 sites, at the perfect crystal's lattice at 0 K, with no spin–orbit coupling or zero-point energy. The learned potential PET-MAD proposed the starting structures, and gives none of the values. Structures and vibrations are r²SCAN's, without spin, with 0.25 eV of Gaussian smearing and k-points about 0.25 Å⁻¹ apart. Energies are single points on an interpolated mesh that is three times as fine, extrapolated from 0.15 eV of smearing to none, each with a search for lower electronic and magnetic states at 0.36 Å⁻¹. PBEsol and RPBE take those structures, scaled to their own volumes of the crystal. The smooth cutoff's middle is 360 eV in r²SCAN and 360 eV in the others. Each energy is corrected to zero pressure, by r²SCAN's stress and bulk modulus.", "lab_check": "This method missed its lab check. The main method differed from the measured values of 12 energies of vacancies' formation and migration by 12% on average; 5 elements' activation energies of self-diffusion by 3% on average; 5 elements' diffusion coefficients at high temperatures by a factor of 6.9 on average (all too low); 7 tracers' activation energies in compounds by 27% on average (5 too high); and 4 tracers' diffusion coefficients in compounds by a factor of 110 on average (all too low). Those are in Al, Co, Cu, Mo, MoSi2, Ni2Si, Ni3Al, NiAl, TiAl and W, and we found no firm value for Ru, Rh or Ir. Only the compounds' tracers were outside our limits. Compounds were taken as exactly stoichiometric, though a slight excess of one element can move their energies by more than these misses.", "our_tests": "In r²SCAN, in five or six crystals of high symmetry, cells of over twice the size moved 24 single defects' formation energies by 2% on average (0.13 eV at most), and 10 vacancies' barriers by 2% (0.08 eV). One of those cells' 9 searches for an interstitial missed its lowest form, by 0.2 eV. Denser k-points moved such energies by under 1% on average, and prefactors by up to threefold. A second search, on another potential, repeated 20 of 20 defects' barriers, and VASP's single points differed on 13 by under 1% on average (0.04 eV at most). A search can still miss a lower form or route. ", "about": "As this defect travels it carries 1 Ta atom the other way. A migration barrier is the highest saddle of the lowest route found on which the defect advances without end, over the lowest form that has the same atoms, which needn't lie on that route. How much it carries depends on its number too, so the activation energy adds its formation energy, with atoms taken from or given to the bulk. That is an effective energy at 300 °C, with the chemical potentials that the bulk's single defects set at the exact composition. Rates are from classical harmonic transition-state theory, with the forms in equilibrium with each other, and are poor for barriers under about 0.15 eV. All methods use r²SCAN's vibrations of all the free atoms, in which any mode under 1.0 THz counts as that, but for a saddle's unstable one. Diffusion is that of a walk on the listed hops. A hop with no prefactor of its own takes that of r²SCAN's limiting one, and a form with no vibrations of its own takes the entropy of r²SCAN's lowest. The walk's count of parallel paths can be threefold off. The temperatures stand for a working chip, an accelerated test and the hottest step in making its wiring, at zero pressure. The current's force isn't calculated here. Lengths are in Å, volumes in Å³, charges in e and moments in μB. Bader charges are rough, and are left out where the program found their basins unstable.", "search": {"about": "The potential tried hops of near atoms of either element into an empty site, and of two in a chain where one alone fell back. The defect had to stay within about 5 Å across, with at most three further misplaced atoms or empty sites. It sought no saddle over 7 eV. r²SCAN screened the likely hops by single points, and refined the lowest routes by climbing-image elastic bands.", "on the potential": {"forms": 27, "elastic bands": 64}, "in r²SCAN": {"single points": 5, "relaxations": 1, "elastic bands": 2}}, "effective formation energy of its lowest form, eV": {"r²SCAN": 2.74, "PBEsol": 2.8, "RPBE": 2.48, "spread": "0.32 eV, or 12% of their mean size"}, "supercell": [[0.0, 12.332, 0.0], [-12.332, 0.0, 0.0], [-6.166, 6.166, 10.1026]], "perfect crystal, in r²SCAN": {"Si": {"mean Bader charge": -1.37, "mean Bader volume": 16.1}, "Ta": {"mean Bader charge": 0.68, "mean Bader volume": 16.0}}, "forms, with energies over each method's lowest": [{"form": 1, "energy, eV": {"r²SCAN": 0.0, "PBEsol": 0.0, "RPBE": 0.0}, "in r²SCAN": {"parts": [{"part": "Ta vacancy", "neighbours": {"Si": "4 at 2.54", "Ta": "1 at 2.69, 2 at 2.91, 4 at 3.24, 2 at 3.27, 2 at 3.33"}, "neighbours in the perfect cell": {"Si": "4 at 2.63", "Ta": "1 at 2.85, 2 at 2.94, 4 at 3.23, 4 at 3.26"}, "neighbours' mean Bader charges": {"Si": -1.18, "Ta": 0.67}}], "structure": {"elements, in order": "Si32Ta63", "positions": [[-6.1689, 12.3312, 3.7785], [-6.0792, 12.3433, 1.2297], [-12.3355, 12.3265, 3.7909], [-12.353, 12.3387, 1.2583], [-9.2441, 15.4187, 6.3118], [-9.2498, 3.0723, 3.7822], [-6.1553, 6.1662, 3.7822], [-6.1619, 6.1586, 1.2634], [-15.4204, 15.4177, 6.3122], [-3.0817, 3.0856, 3.7784], [-12.335, 6.1718, 3.7904], [-12.3438, 6.1699, 1.257], [-12.2453, 6.1774, 8.8727], [-12.3348, 6.1651, 6.324], [-9.2477, 9.2515, 6.3242], [-9.2543, 9.2517, 3.7904], [-6.187, 6.1726, 8.8443], [-6.1695, 6.1605, 6.3117], [-15.4158, 9.2383, 6.3203], [-3.078, 9.2527, 3.7908], [-9.2422, 3.0792, 1.2634], [-15.4082, 9.2452, 8.8392], [-12.3279, 12.3245, 8.8392], [-12.3213, 12.3322, 6.3204], [-3.0938, 2.996, 1.2297], [-9.2599, 9.1621, 8.8729], [-6.1778, 12.336, 8.8455], [-6.169, 12.3378, 6.3122], [-9.2523, 9.2605, 1.2571], [-15.4183, 15.4265, 8.8455], [-3.0903, 9.2707, 1.2582], [-9.2563, 15.4366, 8.8444], [-4.0819, 11.3279, 2.5353], [-5.1407, 2.0581, 2.4977], [-5.1601, 4.0953, 0.0002], [-10.2572, 0.9952, 0.0], [-10.2645, 11.3289, 2.5236], [-11.332, 2.0796, 2.5233], [-11.3136, 4.098, -0.0001], [-7.1545, 4.071, 2.5388], [-7.1718, 14.4083, 5.0406], [-8.2428, 5.1598, 5.0348], [-8.2432, 7.1739, 2.5277], [-4.078, 7.1746, 0.0], [-4.0651, 5.1531, 2.5073], [-5.1631, 8.2485, 2.5233], [-5.1916, 10.1949, 0.0], [-13.3481, 4.1041, 2.5248], [-13.338, 14.4092, 5.047], [-14.4156, 5.1663, 5.0514], [-2.0801, 7.1818, 2.5234], [-10.2599, 7.1768, 0.0], [-10.2574, 5.1602, 2.5278], [-11.3293, 8.2467, 2.5242], [-11.3347, 10.264, 0.0], [-10.2656, 7.1825, 5.0573], [-10.2479, 5.1619, 7.5674], [-11.3067, 8.224, 7.6046], [-11.3249, 10.2543, 5.0621], [-7.1866, 10.2655, 2.5249], [-7.172, 8.2431, 5.0555], [-8.2496, 11.3323, 5.0513], [-8.2362, 13.3143, 2.5073], [-4.0906, 7.1736, 5.0513], [-16.4305, 5.1628, 7.5789], [-5.166, 8.2457, 7.5793], [-5.1607, 10.255, 5.047], [-13.3495, 10.2661, 2.5028], [-13.3378, 8.2423, 5.0621], [-14.4089, 11.3259, 5.0679], [-2.0786, 13.3304, 2.5349], [-13.3206, 10.2369, 7.5638], [-7.179, 2.078, 0.0001], [-8.2425, 5.1596, 0.0], [-14.4092, 13.3399, 7.5748], [-10.2566, 13.3397, 5.0513], [-10.2311, 11.319, 7.5952], [-11.3292, 14.4145, 7.5793], [-11.3266, 4.089, 5.0555], [-7.1822, 10.2701, 7.5778], [-0.9452, 2.1077, 0.0], [-2.1015, 5.127, 0.0], [-8.2461, 13.3477, 7.5791], [-4.0996, 13.3485, 5.0452], [-16.4233, 11.3262, 7.5748], [-5.1633, 14.4127, 7.5783], [-5.1589, 4.0884, 5.0404], [-13.3527, 16.4315, 7.5776], [-7.1803, 8.2299, -0.0001], [-8.2099, 11.3503, 0.0], [-14.4022, 7.1483, 7.5953], [-7.1836, 16.4322, 7.5998], [-1.0154, 8.2527, 0.0], [-2.1921, 11.4421, 0.0], [-8.2446, 7.1644, 7.5677]]}}}], "hops, with energies likewise": [{"hop": 1, "from form": 1, "to form": 1, "moves": ["Ta goes 2.52 Å along about ⟨1-10⟩, from Ta's site to Ta's site"], "saddle, eV": {"r²SCAN": 1.47, "PBEsol": 1.28, "RPBE": 1.33}}, {"hop": 2, "from form": 1, "to form": 1, "moves": ["Ta goes 2.87 Å, from Ta's site to Ta's site"], "saddle, eV": {"r²SCAN": 3.07, "PBEsol": 2.98, "RPBE": 2.83}, "r²SCAN Vineyard prefactor from form 1, THz": 5.4}], "directions": {"in the basal plane": {"the hops in one period of r²SCAN's route, each in some orientation and sense": [2, 1], "limiting hop": {"r²SCAN": 2, "PBEsol": 2, "RPBE": 2}, "migration barrier, eV": {"r²SCAN": 3.07, "PBEsol": 2.98, "RPBE": 2.83, "spread": "0.24 eV, or 8% of their mean size"}, "activation energy, with its formation, eV": {"r²SCAN": 5.81, "PBEsol": 5.79, "RPBE": 5.31, "spread": "0.49 eV, or 9% of their mean size"}, "r²SCAN migration volume": 3.3, "rates": {"r²SCAN unstable mode, i THz": 2.4, "r²SCAN Vineyard prefactor from form 1, in the fixed cell, THz": 5.4, "prefactor with thermal expansion, as used, THz": 15.0, "log10 of the passages over one such saddle each way, per second, over the number of defects in the lowest form": {"100 °C": {"r²SCAN": -28.2, "PBEsol": -27.1, "RPBE": -25.0, "spread": 3.2}, "300 °C": {"r²SCAN": -13.8, "PBEsol": -13.0, "RPBE": -11.7, "spread": 2.1}, "400 °C": {"r²SCAN": -9.8, "PBEsol": -9.1, "RPBE": -8.0, "spread": 1.8}}}, "log10 of the defect's own diffusion coefficient at 300 °C, in cm²/s": {"r²SCAN": -28.8, "PBEsol": -28.0, "RPBE": -26.7}, "limiting saddle, in r²SCAN": {"moving atoms": [{"element": "Ta", "off the straight line": 0.0, "neighbours": {"Si": "2 at 2.43", "Ta": "4 at 2.91"}, "Bader charge": 0.59, "Bader volume": 18.9}], "structure": {"elements, in order": "Si32Ta63", "positions": [[-6.1787, 12.3861, 3.7347], [-6.3441, 12.154, 1.2629], [-12.3406, 12.3324, 3.7932], [-12.3466, 12.3309, 1.2585], [-9.2404, 15.4237, 6.3141], [-9.2303, 3.0893, 3.7849], [-6.1723, 6.1473, 3.7849], [-6.1671, 6.1514, 1.2672], [-15.4167, 15.4057, 6.2835], [-3.1371, 3.0956, 3.7346], [-12.3163, 6.1959, 3.8132], [-12.3227, 6.1753, 1.2628], [-12.2779, 6.1534, 8.8936], [-12.3303, 6.1753, 6.3448], [-9.2582, 9.2473, 6.3448], [-9.2788, 9.2334, 3.8132], [-6.1847, 6.1597, 8.8434], [-6.1746, 6.1573, 6.3142], [-15.4248, 9.2392, 6.3141], [-3.0834, 9.2577, 3.7933], [-9.2344, 3.0841, 1.2672], [-15.4064, 9.2486, 8.8351], [-12.3317, 12.3233, 8.8351], [-12.3222, 12.3417, 6.3142], [-2.9049, 3.261, 1.2629], [-9.2363, 9.1949, 8.8937], [-6.1362, 12.3476, 8.8151], [-6.1567, 12.3337, 6.2835], [-9.2582, 9.2397, 1.2628], [-15.4307, 15.3852, 8.8151], [-3.0819, 9.2635, 1.2585], [-9.2428, 15.4337, 8.8434], [-4.1272, 11.2962, 2.5119], [-4.6245, 1.5415, 1.2627], [-5.1218, 4.1188, 0.0138], [-10.2683, 0.9991, -0.0021], [-10.2723, 11.3077, 2.5292], [-11.3127, 2.0839, 2.5278], [-11.3087, 4.1073, -0.0035], [-7.0532, 3.9703, 2.5241], [-7.1684, 14.4147, 5.0425], [-8.2403, 5.1574, 5.0345], [-8.2459, 7.1653, 2.5342], [-4.0821, 7.1853, -0.0021], [-4.0755, 5.2253, 2.5253], [-5.1669, 8.2297, 2.5278], [-5.1734, 10.1897, 0.0004], [-13.2836, 4.1243, 2.5852], [-13.337, 14.4386, 5.0365], [-14.394, 5.1674, 5.0604], [-2.0587, 7.1893, 2.5292], [-10.2499, 7.1668, 0.0028], [-10.2483, 5.1629, 2.5342], [-11.3312, 8.2482, 2.5228], [-11.3327, 10.2521, -0.0085], [-10.2615, 7.1785, 5.088], [-10.2493, 5.1636, 7.5858], [-11.2947, 8.2117, 7.6692], [-11.3346, 10.2561, 5.0768], [-7.2073, 10.2006, 2.5852], [-7.1869, 8.2331, 5.0662], [-8.2505, 11.311, 5.0604], [-8.3084, 13.3246, 2.5254], [-4.0945, 7.1674, 5.0431], [-16.4309, 5.1451, 7.562], [-5.1646, 8.2375, 7.5853], [-5.1897, 10.254, 5.0365], [-13.357, 10.274, 2.5036], [-13.3391, 8.2516, 5.0768], [-14.4293, 11.3463, 5.0629], [-2.0472, 13.3762, 2.512], [-13.3177, 10.2347, 7.5654], [-7.2018, 2.0388, 0.0137], [-8.224, 5.141, 0.0221], [-14.4079, 13.3294, 7.5515], [-10.2504, 13.3435, 5.043], [-10.2254, 11.327, 7.5918], [-11.3206, 14.4136, 7.5852], [-11.3162, 4.1039, 5.0663], [-7.1645, 10.27, 7.5679], [-0.9407, 2.0904, 0.0003], [-2.0417, 5.2144, -0.0596], [-8.2281, 13.3479, 7.5621], [-4.1203, 13.3693, 4.9591], [-16.4125, 11.3249, 7.5515], [-5.1535, 14.4025, 7.5403], [-5.1657, 4.0854, 5.0425], [-13.353, 16.4136, 7.5679], [-7.1903, 8.2257, -0.0035], [-8.2974, 11.2907, -0.0596], [-14.41, 7.1424, 7.5919], [-7.1747, 16.4236, 7.5938], [-1.0031, 8.2497, -0.0085], [-2.1957, 11.4447, 0.0017], [-8.2466, 7.1663, 7.5858]]}}}, "along c": {"the hops in one period of r²SCAN's route, each in some orientation and sense": [2, 2], "limiting hop": {"r²SCAN": 2, "PBEsol": 2, "RPBE": 2}, "energies and rates": "the same as in the basal plane", "log10 of the defect's own diffusion coefficient at 300 °C, in cm²/s": {"r²SCAN": -29.0, "PBEsol": -28.2, "RPBE": -26.9}}}, "for reference, copper's vacancy, calculated alike": {"migration barrier, eV": {"r²SCAN": 0.81, "PBEsol": 0.82, "RPBE": 0.69}, "activation energy, with its formation, eV": {"r²SCAN": 1.96, "PBEsol": 2.07, "RPBE": 1.68}}, "run_times": ["r²SCAN relaxation of the crystal, and its stresses in each functional, in our DFT code (6 atoms): 77 s on 16 vCPUs (AMD EPYC).", "r²SCAN relaxation in our DFT code (96 atoms): 20 s on 16 vCPUs (AMD EPYC).", "r²SCAN single point, with a search for lower electronic states, in our DFT code (96 atoms): 628 s on 16 vCPUs (AMD EPYC).", "PBEsol single point, with a search for lower electronic states, in our DFT code (96 atoms): 270 s on 16 vCPUs (AMD EPYC).", "RPBE single point, with a search for lower electronic states, in our DFT code (96 atoms): 248 s on 16 vCPUs (AMD EPYC).", "r²SCAN vibrations in our DFT code, 4 runs (95 to 96 atoms): 15 to 251 s each on one H200.", "search for forms and paths on a learned potential (95 atoms): 859 s on 16 vCPUs (AMD EPYC).", "r²SCAN single points on proposed structures in our DFT code (95 atoms): 346 s on 16 vCPUs (AMD EPYC).", "r²SCAN relaxation in our DFT code (95 atoms): 15 s on one H200.", "r²SCAN climbing-image elastic band in our DFT code, 2 runs (95 atoms): 25 to 29 s each on one H200.", "r²SCAN single point, with a search for lower electronic states, in our DFT code (95 atoms): 28 s on one H100.", "PBEsol single point, with a search for lower electronic states, in our DFT code, 3 runs (95 atoms): 15 to 18 s each on one H200.", "RPBE single point, with a search for lower electronic states, in our DFT code, 3 runs (95 atoms): 17 to 22 s each on one H200.", "r²SCAN single point, with a search for lower electronic states, in our DFT code, 2 runs (95 atoms): 25 to 27 s each on one H200."]}